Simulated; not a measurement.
{"property": "local vibrational modes of a defect", "host": "α-quartz SiO₂", "formula": "SiO2", "defect": "Ge on a site of Si paired with an interstitial O", "symbol": "Ge_Si–O_i", "charge": "0", "space_group_of_the_host": "P3_221", "series": ["Local modes of an interstitial O paired with another defect, in α-quartz SiO₂", "Local modes of Ge_Si–O_i in α-quartz SiO₂, by charge", "Local modes of Ge_Si–O_i(0) across hosts"], "method": "Every value is calculated by DFT, and not measured, in the plane-wave PAW program VASP 6.6.1, and is in the meta-GGA r²SCAN unless it's under another method's name. The cell has 72 sites, on the lattice of r²SCAN in our DFT code, with one mean-value k-point, a cutoff of 500 eV and the PAW files Ge_d, O_GW_new and Si. Each run began with a rough one in PBEsol. The form and spin that it starts from were the lowest at this charge in HSE06, in a search of many sites, shapes and spins in our DFT code, on an earlier build, in which this charge is stable for some Fermi levels. That leaves out states whose carrier spreads into the host's bands. Such a search misses a lower form in about 4% of cases. r²SCAN relaxed that start, and moved the light atom (O#1) by ±0.02 Å along three axes. The other force constants began as the perfect supercell's in r²SCAN, with guessed springs for new bonds. Those that a local mode needs were then calculated, by further moves along it, until at least 95% of it lay along calculated moves. That analysis is by our own code. To compare methods, the screened hybrid HSE06 and the GGAs PBEsol and RPBE were each set to relax the defect in that cell, and to move it there along the highest of those modes, up to three (only the highest of a degenerate set), allowing for a small change in their shape. All keep that one lattice. Each method's own would change its values. There is no dispersion term, spin–orbit coupling, temperature or zero-point expansion of the lattice.", "lab_check": "For modes of heavier atoms, r²SCAN passed a check against 45 measured lines in semiconductors, with none in an oxide. It found no mode for one. Its harmonic values of the rest were 2.0% off on average and 9% at worst, and its changes between defects in one host were 8% off, with the right sign in 269 of the 270 that were over 3%. HSE06 was about 2% off, and PBEsol and RPBE 3 to 4% too low. Over both H and heavier atoms, 45 isotope shifts were 4.6% off. Most of the measured lines were read in abstracts, reviews and tables, and no mode in a gap of the host's bands was among them.", "known_error": "In 95 defects in oxides, nitrides and other crystals with wide gaps, a cell of about twice this size changed local modes by 0.5% on average and 2.6% at most, but for one that relaxed otherwise. A 2×2×2 k-mesh changed those of about 120 defects by 0.2% on average and 3% at most. Harder PAW files at 950 eV changed 115 defects' modes by 0.5% on average and 7% at most. Moving every atom changed three defects' by at most 0.2%. A mode near a band's edge can count as local in one cell and not in another, and one can be missed if it's weakly localised, above all in a gap, or if it lies mostly on a displaced neighbour. Under 1,000 cm⁻¹ HSE06's values, which come from its forces, are now and then rough. ", "definitions": "A local mode here lies outside the perfect crystal's phonon bands (over 1% above their top, or in a gap and 2.5% clear of them), and has at least 30% of its kinetic energy on the light atoms and their neighbours. The defect's other atoms may have modes of their own, which are given apart, and only where they were calculated and lie over 2% above the bands. The point group is that of the atoms within about 3 Å of the defect, to 0.05 Å. Modes that it makes degenerate are given as one, at their mean, since the cell's shape and its k-points can split them, and can lower the point group too. Wavenumbers are harmonic unless they're called anharmonic, and are for each element's commonest isotope. Whether a mode shows in infrared absorption or Raman scattering isn't calculated. A light atom's force constants and own wavenumbers are with every other atom held, along its three principal axes, and aren't lines of a spectrum. Its quartiles are those of the wavenumbers among which its kinetic energy along that axis is shared once all atoms move. Inside the host's bands these are rough, since they rest mostly on the perfect crystal's force constants, and are no sharp lines. A small v is a vacancy.", "structure_in_r²SCAN": {"shape": "One Ge lies on a 4-fold site of Si, with 4 O at 1.73 to 1.77 Å. One O lies 0.89 Å from a 2-fold site of O, with 1 O at 1.48 Å and 1 Si at 1.65 Å. Those two atoms are 2.51 Å apart. Of the host's other atoms, these have drawn apart: Si–O from 1.62 to 2.37 Å.", "point_group": "C1", "atoms_Å": {"O#1": "0.000 0.000 0.000", "O#2": "-0.125 -0.787 -1.245", "Si#3": "0.942 -1.055 0.851", "Ge#4": "-1.881 -0.905 -1.392"}, "largest_force_left_eV/Å": 0.004}, "electrons_in_r²SCAN": {"net_spin_μB": 0, "least_gap_within_one_spin_at_the_k_point_eV": 5.35, "energies_of_other_net_spins_above_it_unrelaxed_eV": {"2 μB": 4.14}}, "top_of_the_host's_phonon_bands_in_r²SCAN": "1226 cm⁻¹, from the force constants of a perfect cell of 144 sites. Those lack the long-range field of the longest longitudinal optical waves, which may lie higher, or in a gap. Without that field a gap among the optical bands can also close, and a mode in it then isn't listed.", "local_modes": [{"r²SCAN_wavenumber_cm⁻¹": 975, "degeneracy": 1, "lies": "in the gap between the host's phonon bands, from 861 to 1062 cm⁻¹", "motion": "O#1 moves to and fro between O#2 and Si#3, lengthening one distance as it shortens the other: an asymmetric stretch.", "shares_of_its_kinetic_energy": {"O#1": 0.5, "O#2": 0.34, "Si#3": 0.1}, "moves_for_a_longest_of_1": {"O#1": "0.45 0.00 0.89", "O#2": "-0.36 -0.37 -0.65", "Si#3": "-0.20 0.22 -0.14"}, "changes_of_bonds_with_those_moves": {"O#1–O#2": 1.57, "O#1–Si#3": -1.04}, "direction_of_O#1's_move": "27° from the c axis", "isotopes_in_r²SCAN": [{"change": "¹⁸O in place of ¹⁶O at O#1", "wavenumber_cm⁻¹": 948, "shift_cm⁻¹": -27.3}, {"change": "¹⁸O in place of ¹⁶O at O#2", "wavenumber_cm⁻¹": 958, "shift_cm⁻¹": -17.1}], "by_method_cm⁻¹": {"r²SCAN": 975, "HSE06": 1053, "PBEsol": 956, "RPBE": 927}, "methods'_range_as_%_of_their_mean": 12.9}], "light_atoms_in_r²SCAN": [{"atom": "O#1", "neighbours_Å": {"O#2": 1.478, "Si#3": 1.651}, "angle_between_them_°": 98, "principal_axes": [{"axis": "0.54 -0.21 0.81", "force_constant_eV/Å²": 34.9, "own_wavenumber_cm⁻¹": 771, "quartiles_cm⁻¹": [340, 880, 970]}, {"axis": "-0.26 0.88 0.40", "force_constant_eV/Å²": 23.5, "own_wavenumber_cm⁻¹": 632, "quartiles_cm⁻¹": [200, 630, 880]}, {"axis": "0.80 0.43 -0.42", "force_constant_eV/Å²": 4.3, "own_wavenumber_cm⁻¹": 270, "quartiles_cm⁻¹": [190, 260, 310]}]}], "bonds_by_method_Å": {"O#1–O#2": {"r²SCAN": 1.478, "HSE06": 1.443, "PBEsol": 1.473, "RPBE": 1.494}}, "host_crystal": {"primitive_cell_Å": ["4.9192 0.0000 0.0000", "-2.4596 4.2602 0.0000", "0.0000 0.0000 5.4160"], "supercell_matrices": {"72 sites": [[-1, -2, -1], [1, 2, -1], [2, 0, -1]]}}, "run_times": ["r²SCAN relaxation, force constants and local modes, in VASP, in the small cell (73 atoms): 1,940 s on 16 vCPUs (AMD EPYC).", "HSE06 relaxation and displacements, in VASP, in the small cell (73 atoms): 1,825 s on 16 vCPUs (Intel Xeon).", "PBEsol relaxation and displacements, in VASP, in the small cell (73 atoms): 198 s on 16 vCPUs (Intel Xeon).", "RPBE relaxation and displacements, in VASP, in the small cell (73 atoms): 378 s on 16 vCPUs (AMD EPYC).", "r²SCAN single point at another spin, in VASP, in the small cell (73 atoms): 198 s on 16 vCPUs (AMD EPYC)."]}